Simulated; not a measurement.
{"subject": "Diffusion of H along the Σ3 (111)[1-10] symmetric tilt boundary of Rh (fcc)", "series": ["Solutes and the host's own atoms diffusing along the Σ3 (111)[1-10] symmetric tilt boundary of Rh (fcc), in which the moving element changes", "Diffusion of H along grain boundaries of Rh (fcc), in which the boundary changes", "Diffusion of H along the Σ3 (111)[1-10] symmetric tilt boundary of metals, in which the host changes"], "method": "Plane-wave PAW r²SCAN, at a cutoff of 510 eV, with no spin–orbit coupling, zero-point energy, tunnelling or entropy. The periodic cell has 144 sites and one defect, 9.3 Å from its images. Its size is fixed, as are the atoms at its second boundary, 13.2 Å away. The perfect crystal's cell has 108 sites, and meshes that are about as dense. A learned potential proposed the defect's forms and the hops between them, some of several atoms at once, within about 4.5 Å of the boundary. An optimiser of ours then relaxed on r²SCAN's forces the forms that might be lowest, and the forms and saddles of the lowest routes, aiming at 0.03 eV/Å, on 6 k-points and with a Gaussian smearing of 0.25 eV. Those runs had no spin. Hops in which atoms pass from site to site in a ring round the cell were left out. Each relaxed hop was traced from end to end, in steps that move no atom by more than about 0.7 Å, so a short one may have no points but its ends and its top. No frequencies were calculated. Each energy is a single point on 30 k-points, with a search for lower electronic states, extrapolated from a smearing of 0.15 eV. There the program solves a few k-points and interpolates to the rest, and the search's trials take a coarser mesh. The other methods are such single points on r²SCAN's deciding structures, on 30 k-points, scaled to their own volume of Rh: PBEsol (480 eV, lengths × 0.9943) and RPBE (480 eV, lengths × 1.0142). Lengths, charges and moments are r²SCAN's. A route is a chain of hops that carries H on without end, at least partly along the named direction, and its migration barrier is its highest point over that defect's lowest form. Each activation energy counts from the lowest state in its own cell, so where the boundary binds the mover it can have a higher one than the crystal and still carry more. An activation energy adds the cost of forming that defect from the lowest state of H in the same cell, with the host's atoms taken from or given to the perfect crystal. H was made to travel only as an interstitial.", "known_errors": "In random cases without a gap, a second search, twice as hard and on another potential, changed the easiest direction's value by 0.03 eV on average (2% of the mean value), and by over 0.1 eV in 4 of 32, and the other direction's by 0.02 eV on average (1% of the mean value), and by over 0.1 eV in 3 of 32. In tests, mostly of metals' grain boundaries, a new search in a cell of about twice the area changed the easiest direction's value by 0.15 eV on average (8% of the mean value), and by over 0.1 eV in 7 of 12, and the other direction's by 0.13 eV on average (6% of the mean value), and by over 0.1 eV in 3 of 11. One ordered boundary or interface at 0 K isn't a real one, which is more disordered and has many routes.", "lab_check": "This sort missed its lab check, of activation energies in metals. Differences between guests in one metal were off by 0.41 eV, or 148% of their measured size. Differences between metals' self-diffusion were off by 0.50 eV, or 54% of their measured size. Most guests' measurements are of the triple product, which includes segregation, and were compared with the route's top over the guest in the perfect crystal. The median of three of our higher-energy boundaries stood for a polycrystal. Each was taken in its easiest direction, though a real polycrystal needs the harder ones too.", "clean_boundary": {"method": "r²SCAN", "crystal": "fcc", "sigma": 3, "disorientation_deg": 60.0, "energy_J_m2": 0.133, "excess_volume_A": 0.0, "work_of_separation_J_m2": 4.39, "roomiest_hole_radius_A": 1.9, "roomiest_hole_radius_in_the_bulk_A": 1.9, "repeat_in_coincidence_cells": 1, "found_by": "A search of 3,485 trials on interatomic potentials, ranked by the learned PET-MAD, varied the grains' slide, the boundary's number of atoms and its repeat, at the crystal's composition. r²SCAN relaxed the lowest candidates, and this is the lowest of those that ended soundly, or the simplest that ties with it."}, "in_the_perfect_crystal": [{"defect": "H on a site", "searched": {"PET-MAD": {"starts": 5, "forms": 1}, "r²SCAN": {"forms": 1}}, "forms": [{"form": "A", "H": {"neighbours_A": {"Rh": [1.81, 1.81, 1.81]}, "next_atom_beyond_those_A": 2.94, "Voronoi_volume_A3": 12.0, "from_the_nearest_Rh_site_A": 1.25, "Bader_charge_e": -0.11}, "over_the_lowest_form_eV": {"r²SCAN": 0.0}}], "lowest_form_over_the_lowest_state_of_H_here_eV": {"r²SCAN": 1.33, "PBEsol": 1.6, "RPBE": 1.29}}, {"defect": "H as an interstitial", "searched": {"PET-MAD": {"starts": 23, "forms": 2, "paths": 8}, "r²SCAN": {"forms": 2, "paths": 1}}, "forms": [{"form": "A", "H": {"neighbours_A": {"Rh": [1.94, 1.94, 1.94, 1.94, 1.94, 1.94]}, "next_atom_beyond_those_A": 3.3, "Voronoi_volume_A3": 7.3, "Bader_charge_e": -0.1}, "over_the_lowest_form_eV": {"r²SCAN": 0.0}}, {"form": "B", "H": {"neighbours_A": {"Rh": [1.74, 1.74, 1.74, 1.74]}, "next_atom_beyond_those_A": 3.16, "Voronoi_volume_A3": 8.3, "Bader_charge_e": -0.18}, "over_the_lowest_form_eV": {"r²SCAN": 0.24}}], "lowest_form_over_the_lowest_state_of_H_here_eV": {"r²SCAN": 0.0, "PBEsol": 0.0, "RPBE": 0.0}, "main_hops": [{"hop": 1, "between_forms": ["A", "B"], "atoms_that_move_A": [["H", 1.64]], "H_at_the_top": {"neighbours_A": {"Rh": [1.67, 1.67, 1.68]}, "next_atom_beyond_those_A": 2.21, "Voronoi_volume_A3": 8.2, "Bader_charge_e": -0.14}, "top_over_its_two_ends_eV": {"r²SCAN": [0.38, 0.14]}, "top_over_the_lowest_form_eV": {"r²SCAN": 0.38}}], "lowest_route_in_any_direction": {"hops_in_a_repeat": 2, "repeat_A": 2.69, "highest_hop": 1, "migration_barrier_eV": {"r²SCAN": 0.38, "PBEsol": 0.49, "RPBE": 0.37}}}], "at_the_boundary": [{"defect": "H on a site", "searched": {"PET-MAD": {"starts": 15, "forms": 4}, "r²SCAN": {"forms": 4}}, "forms": [{"form": "A", "H": {"height_A": 0.4, "neighbours_A": {"Rh": [1.81, 1.81, 1.83]}, "next_atom_beyond_those_A": 2.61, "Voronoi_volume_A3": 11.9, "from_the_nearest_Rh_site_A": 1.24, "Bader_charge_e": -0.1}, "over_the_lowest_form_eV": {"r²SCAN": 0.0}}, {"form": "B", "H": {"height_A": 3.03, "neighbours_A": {"Rh": [1.92, 1.92, 1.93, 1.94, 2.36]}, "next_atom_beyond_those_A": 3.03, "Voronoi_volume_A3": 11.1, "from_the_nearest_Rh_site_A": 1.45, "Bader_charge_e": -0.07}, "over_the_lowest_form_eV": {"r²SCAN": 0.05}}, {"form": "C", "H": {"height_A": 3.98, "neighbours_A": {"Rh": [1.81, 1.81, 1.81]}, "next_atom_beyond_those_A": 2.93, "Voronoi_volume_A3": 11.9, "from_the_nearest_Rh_site_A": 1.24, "Bader_charge_e": -0.1}, "over_the_lowest_form_eV": {"r²SCAN": 0.09}}], "lowest_form_over_the_lowest_state_of_H_here_eV": {"r²SCAN": 1.21, "PBEsol": 1.45, "RPBE": 1.17}}, {"defect": "H as an interstitial", "searched": {"PET-MAD": {"starts": 44, "forms": 6, "paths": 41}, "r²SCAN": {"forms": 3, "paths": 1, "further_tops_looked_at": 3}}, "forms": [{"form": "A", "H": {"height_A": 1.1, "neighbours_A": {"Rh": [1.94, 1.94, 1.94, 1.94, 1.94, 1.94]}, "next_atom_beyond_those_A": 3.3, "Voronoi_volume_A3": 7.3, "Bader_charge_e": -0.11}, "over_the_lowest_form_eV": {"r²SCAN": 0.0}}, {"form": "B", "H": {"height_A": 3.29, "neighbours_A": {"Rh": [1.93, 1.93, 1.94, 1.94, 1.94, 1.94]}, "next_atom_beyond_those_A": 3.3, "Voronoi_volume_A3": 7.3, "Bader_charge_e": -0.1}, "over_the_lowest_form_eV": {"r²SCAN": 0.01}}, {"form": "C", "H": {"height_A": 0.56, "neighbours_A": {"Rh": [1.74, 1.74, 1.75, 1.75]}, "next_atom_beyond_those_A": 2.78, "Voronoi_volume_A3": 8.2, "Bader_charge_e": -0.16}, "over_the_lowest_form_eV": {"r²SCAN": 0.25}}], "lowest_form_over_the_lowest_state_of_H_here_eV": {"r²SCAN": 0.0, "PBEsol": 0.0, "RPBE": 0.0}, "main_hops": [{"hop": 1, "between_forms": ["A", "C"], "atoms_that_move_A": [["H", 1.64]], "H_at_the_top": {"height_A": 0.74, "neighbours_A": {"Rh": [1.68, 1.68, 1.68]}, "next_atom_beyond_those_A": 2.22, "Voronoi_volume_A3": 8.2, "Bader_charge_e": -0.13}, "top_over_its_two_ends_eV": {"r²SCAN": [0.36, 0.12]}, "top_over_the_lowest_form_eV": {"r²SCAN": 0.36}}], "lowest_route_along_[1-10]": {"hops_in_a_repeat": 2, "repeat_A": {"[1-10]": 1.34, "[11-2]": 2.33}, "highest_hop": 1, "migration_barrier_eV": {"r²SCAN": 0.36, "PBEsol": 0.46, "RPBE": 0.35}}, "lowest_route_along_[11-2]": {"hops_in_a_repeat": 2, "repeat_A": {"[1-10]": 1.34, "[11-2]": 2.33}, "highest_hop": 1, "migration_barrier_eV": {"r²SCAN": 0.36, "PBEsol": 0.46, "RPBE": 0.35}}}], "result": {"in the perfect crystal": {"carried_in_r²SCAN_by": "H as an interstitial", "activation_energy_eV": {"r²SCAN": 0.38, "PBEsol": 0.49, "RPBE": 0.37}}, "along [1-10]": {"carried_in_r²SCAN_by": "H as an interstitial", "activation_energy_eV": {"r²SCAN": 0.36, "PBEsol": 0.46, "RPBE": 0.35}}, "along [11-2]": {"carried_in_r²SCAN_by": "H as an interstitial", "activation_energy_eV": {"r²SCAN": 0.36, "PBEsol": 0.46, "RPBE": 0.35}}, "segregation_energy_eV_negative_if_bound": {"r²SCAN": 0.0, "PBEsol": 0.01, "RPBE": 0.01}, "easiest_top_over_the_lowest_state_in_the_perfect_crystal_eV": {"r²SCAN": 0.37, "PBEsol": 0.47, "RPBE": 0.36}, "easiest_direction_less_the_perfect_crystal_eV": {"r²SCAN": -0.01, "PBEsol": -0.03, "RPBE": -0.02}, "agreement": "In r²SCAN, PBEsol and RPBE the difference is within 0.05 eV of zero.", "with_the_segregation_energy_counted": {"about": "That difference plus the segregation energy is the change in the activation energy of the flux of H, while it's dilute and in equilibrium with the perfect crystal. A strongly bound one soon fills its sites, and then gains less.", "easiest_direction_less_the_perfect_crystal_eV": {"r²SCAN": -0.01, "PBEsol": -0.01, "RPBE": -0.01}, "agreement": "In r²SCAN, PBEsol and RPBE the difference is within 0.05 eV of zero."}, "log10_rates": {"about": "The common logarithm of (kT/h) exp(−E/kT), per second, with that activation energy as E. The prefactor is assumed, and entropies and correlation are left out, so it may be off by a few powers of ten.", "at_100_C": {"easiest direction": {"r²SCAN": 8.0, "PBEsol": 6.7, "RPBE": 8.2, "spread": 1.5}, "perfect crystal": {"r²SCAN": 7.8, "PBEsol": 6.3, "RPBE": 7.9, "spread": 1.6}}, "at_400_C": {"easiest direction": {"r²SCAN": 10.5, "PBEsol": 9.7, "RPBE": 10.5, "spread": 0.8}, "perfect crystal": {"r²SCAN": 10.3, "PBEsol": 9.5, "RPBE": 10.4, "spread": 0.9}}}}, "structures": {"of": "H as an interstitial, at the boundary, relaxed in r²SCAN", "cell_A": [[8.0623, 4.6548, 0.0], [-8.0623, 4.6548, 0.0], [0.0, 0.0, 26.3366]], "boundary_at_z_A": 13.17, "symbols": "Rh Rh Rh Rh Rh Rh Rh Rh Rh Rh Rh Rh Rh Rh Rh Rh Rh Rh Rh Rh Rh Rh Rh Rh Rh Rh Rh Rh Rh Rh Rh Rh Rh Rh Rh Rh Rh Rh Rh Rh Rh Rh Rh Rh Rh Rh Rh Rh Rh Rh Rh Rh Rh Rh Rh Rh Rh Rh Rh Rh Rh Rh Rh Rh Rh Rh Rh Rh Rh Rh Rh Rh Rh Rh Rh Rh Rh Rh Rh Rh Rh Rh Rh Rh Rh Rh Rh Rh Rh Rh Rh Rh Rh Rh Rh Rh Rh Rh Rh Rh Rh Rh Rh Rh Rh Rh Rh Rh Rh Rh Rh Rh Rh Rh Rh Rh Rh Rh Rh Rh Rh Rh Rh Rh Rh Rh Rh Rh Rh Rh Rh Rh Rh Rh Rh Rh Rh Rh Rh Rh Rh Rh Rh Rh H", "lowest_form_A": [[-3.36, 5.82, 0.0], [-2.02, 3.49, 0.0], [-0.67, 5.82, 0.0], [0.67, 8.15, 0.0], [0.67, 3.49, 0.0], [2.02, 5.82, 0.0], [3.36, 8.15, 0.0], [2.02, 1.16, 0.0], [3.36, 3.49, 0.0], [4.7, 5.82, 0.0], [6.05, 3.49, 0.0], [7.39, 5.82, 0.0], [-4.7, 5.04, 2.2], [-2.02, 6.59, 4.38], [-3.36, 5.82, 6.58], [-4.71, 5.04, 8.77], [-2.02, 6.59, 10.97], [-3.36, 5.81, 13.18], [-2.02, 6.59, 15.38], [-4.71, 5.04, 17.56], [-3.36, 5.82, 19.76], [-2.02, 6.59, 21.95], [-4.7, 5.04, 24.14], [-3.36, 2.71, 2.2], [-0.68, 4.26, 4.38], [-2.02, 3.49, 6.58], [-3.36, 2.71, 8.78], [-0.69, 4.27, 10.96], [-2.02, 3.49, 13.17], [-0.68, 4.26, 15.38], [-3.36, 2.71, 17.56], [-2.02, 3.49, 19.76], [-0.67, 4.26, 21.95], [-3.36, 2.71, 24.14], [-2.02, 5.04, 2.2], [0.67, 6.59, 4.38], [-0.68, 5.82, 6.58], [-2.02, 5.04, 8.78], [0.66, 6.59, 10.97], [-0.68, 5.82, 13.17], [0.67, 6.59, 15.38], [-2.02, 5.04, 17.56], [-0.68, 5.82, 19.76], [0.67, 6.59, 21.95], [-2.02, 5.04, 24.14], [-0.67, 7.37, 2.2], [2.01, 8.92, 4.38], [0.67, 8.14, 6.58], [-0.68, 7.37, 8.78], [2.01, 8.91, 10.96], [0.66, 8.14, 13.17], [2.01, 8.91, 15.38], [-0.68, 7.37, 17.56], [0.67, 8.14, 19.76], [2.01, 8.92, 21.95], [-0.67, 7.37, 24.14], [-0.67, 2.71, 2.2], [2.01, 4.26, 4.38], [0.67, 3.49, 6.58], [-0.68, 2.72, 8.77], [2.01, 4.29, 10.94], [0.64, 3.5, 13.19], [2.01, 4.27, 15.38], [-0.68, 2.71, 17.56], [0.67, 3.49, 19.76], [2.01, 4.26, 21.95], [-0.67, 2.71, 24.14], [0.67, 5.04, 2.2], [3.36, 6.59, 4.38], [2.01, 5.82, 6.58], [0.66, 5.04, 8.77], [3.36, 6.59, 10.97], [2.01, 5.82, 13.18], [3.36, 6.59, 15.38], [0.67, 5.04, 17.56], [2.01, 5.82, 19.76], [3.36, 6.59, 21.95], [0.67, 5.04, 24.14], [2.01, 7.37, 2.2], [4.7, 8.92, 4.38], [3.36, 8.14, 6.58], [2.01, 7.37, 8.78], [4.7, 8.91, 10.97], [3.35, 8.14, 13.17], [4.7, 8.92, 15.38], [2.01, 7.37, 17.56], [3.36, 8.14, 19.76], [4.7, 8.92, 21.95], [2.01, 7.37, 24.14], [0.67, 0.39, 2.2], [3.36, 1.94, 4.38], [2.01, 1.16, 6.58], [0.67, 0.38, 8.77], [3.38, 1.92, 10.94], [2.01, 1.13, 13.19], [3.36, 1.94, 15.38], [0.67, 0.38, 17.56], [2.01, 1.16, 19.76], [3.36, 1.94, 21.95], [0.67, 0.39, 24.14], [2.01, 2.71, 2.2], [4.7, 4.26, 4.38], [3.36, 3.49, 6.58], [2.01, 2.71, 8.76], [4.71, 4.27, 10.96], [3.38, 3.5, 13.19], [4.7, 4.26, 15.38], [2.01, 2.71, 17.56], [3.36, 3.49, 19.76], [4.7, 4.26, 21.95], [2.01, 2.71, 24.14], [3.36, 5.04, 2.2], [6.04, 6.59, 4.38], [4.7, 5.82, 6.58], [3.36, 5.04, 8.77], [6.04, 6.59, 10.97], [4.7, 5.82, 13.17], [6.04, 6.59, 15.38], [3.36, 5.04, 17.56], [4.7, 5.82, 19.76], [6.04, 6.59, 21.95], [3.36, 5.04, 24.14], [4.7, 2.71, 2.2], [7.39, 4.26, 4.38], [6.04, 3.49, 6.58], [4.7, 2.72, 8.77], [7.38, 4.26, 10.97], [6.04, 3.49, 13.17], [7.39, 4.26, 15.38], [4.7, 2.71, 17.56], [6.04, 3.49, 19.76], [7.39, 4.26, 21.95], [4.7, 2.71, 24.14], [6.04, 5.04, 2.2], [8.73, 6.59, 4.38], [7.39, 5.82, 6.58], [6.04, 5.04, 8.78], [8.7, 6.58, 10.94], [7.37, 5.81, 13.18], [8.73, 6.59, 15.38], [6.04, 5.04, 17.56], [7.39, 5.82, 19.76], [8.73, 6.59, 21.95], [6.04, 5.04, 24.14], [2.01, 2.71, 12.07]], "top_of_the_easiest_route_A": [[-3.36, 5.82, 0.0], [-2.02, 3.49, 0.0], [-0.67, 5.82, 0.0], [0.67, 8.15, 0.0], [0.67, 3.49, 0.0], [2.02, 5.82, 0.0], [3.36, 8.15, 0.0], [2.02, 1.16, 0.0], [3.36, 3.49, 0.0], [4.7, 5.82, 0.0], [6.05, 3.49, 0.0], [7.39, 5.82, 0.0], [-4.7, 5.04, 2.2], [-2.01, 6.59, 4.38], [-3.36, 5.81, 6.57], [-4.7, 5.02, 8.75], [-2.01, 6.59, 10.96], [-3.36, 5.81, 13.17], [-2.03, 6.59, 15.38], [-4.71, 5.04, 17.57], [-3.37, 5.82, 19.76], [-2.02, 6.6, 21.96], [-4.71, 5.04, 24.14], [-3.36, 2.71, 2.2], [-0.67, 4.26, 4.38], [-2.01, 3.49, 6.58], [-3.36, 2.71, 8.77], [-0.67, 4.26, 10.97], [-2.03, 3.49, 13.17], [-0.68, 4.27, 15.38], [-3.37, 2.72, 17.57], [-2.02, 3.49, 19.76], [-0.68, 4.27, 21.96], [-3.36, 2.72, 24.14], [-2.02, 5.04, 2.2], [0.67, 6.59, 4.38], [-0.67, 5.81, 6.58], [-2.01, 5.04, 8.78], [0.67, 6.59, 10.96], [-0.68, 5.82, 13.17], [0.66, 6.59, 15.38], [-2.03, 5.04, 17.57], [-0.68, 5.82, 19.76], [0.67, 6.59, 21.96], [-2.02, 5.04, 24.14], [-0.67, 7.37, 2.2], [2.02, 8.92, 4.38], [0.67, 8.14, 6.58], [-0.67, 7.37, 8.77], [2.01, 8.91, 10.96], [0.65, 8.13, 13.17], [2.0, 8.91, 15.4], [-0.68, 7.37, 17.57], [0.66, 8.14, 19.76], [2.01, 8.92, 21.96], [-0.68, 7.37, 24.14], [-0.67, 2.71, 2.2], [2.02, 4.26, 4.38], [0.67, 3.49, 6.58], [-0.67, 2.71, 8.78], [2.01, 4.27, 10.96], [0.66, 3.49, 13.18], [2.0, 4.27, 15.39], [-0.68, 2.72, 17.57], [0.66, 3.49, 19.76], [2.01, 4.27, 21.96], [-0.68, 2.72, 24.14], [0.67, 5.04, 2.2], [3.36, 6.59, 4.38], [2.02, 5.81, 6.58], [0.67, 5.04, 8.78], [3.36, 6.59, 10.97], [1.99, 5.83, 13.17], [3.35, 6.6, 15.38], [0.66, 5.04, 17.57], [2.01, 5.82, 19.76], [3.35, 6.59, 21.96], [0.67, 5.04, 24.14], [2.02, 7.37, 2.2], [4.7, 8.92, 4.38], [3.36, 8.14, 6.58], [2.02, 7.36, 8.77], [4.7, 8.91, 10.96], [3.35, 8.14, 13.17], [4.69, 8.92, 15.38], [2.0, 7.37, 17.57], [3.35, 8.15, 19.76], [4.7, 8.92, 21.96], [2.01, 7.37, 24.14], [0.67, 0.39, 2.2], [3.36, 1.94, 4.38], [2.02, 1.16, 6.57], [0.67, 0.38, 8.78], [3.4, 1.91, 10.85], [1.93, 1.09, 13.23], [3.35, 1.94, 15.39], [0.66, 0.39, 17.57], [2.01, 1.16, 19.76], [3.35, 1.94, 21.95], [0.67, 0.39, 24.14], [2.02, 2.71, 2.2], [4.7, 4.26, 4.38], [3.36, 3.49, 6.57], [2.01, 2.71, 8.76], [4.71, 4.27, 10.96], [3.37, 3.59, 13.23], [4.7, 4.27, 15.4], [2.0, 2.72, 17.57], [3.35, 3.49, 19.76], [4.7, 4.27, 21.96], [2.01, 2.71, 24.14], [3.36, 5.04, 2.2], [6.05, 6.59, 4.38], [4.7, 5.82, 6.58], [3.36, 5.04, 8.78], [6.05, 6.59, 10.96], [4.7, 5.83, 13.17], [6.04, 6.6, 15.38], [3.35, 5.04, 17.57], [4.7, 5.82, 19.76], [6.04, 6.6, 21.96], [3.36, 5.04, 24.14], [4.7, 2.71, 2.2], [7.39, 4.26, 4.38], [6.05, 3.49, 6.58], [4.72, 2.72, 8.75], [7.39, 4.26, 10.97], [6.04, 3.49, 13.17], [7.38, 4.27, 15.38], [4.69, 2.72, 17.57], [6.04, 3.49, 19.76], [7.39, 4.27, 21.96], [4.7, 2.72, 24.14], [6.05, 5.04, 2.2], [8.73, 6.59, 4.38], [7.39, 5.81, 6.58], [6.05, 5.04, 8.77], [8.73, 6.59, 10.96], [7.36, 5.82, 13.17], [8.72, 6.6, 15.39], [6.04, 5.05, 17.57], [7.38, 5.82, 19.76], [8.73, 6.6, 21.96], [6.04, 5.04, 24.14], [2.89, 2.2, 12.43]]}, "run_times": ["search for forms and paths on the learned potential PET-MAD, 11 runs (108 to 145 atoms): 2 to 328 s each on 8 vCPUs (AMD EPYC, Intel Xeon).", "search for forms and paths on the learned potential PET-MAD (145 atoms): 506 s on 16 vCPUs (Intel Xeon).", "r²SCAN relaxations of forms, paths and saddles in the DFT code, 6 runs (144 to 145 atoms): 341 to 1,156 s each on 16 vCPUs (AMD EPYC, Intel Xeon).", "r²SCAN single point, with a search for lower electronic states, in the DFT code, 8 runs (108 to 145 atoms): 38 to 89 s each on one H100.", "PBEsol stresses of the perfect crystal, for its lattice, in the DFT code (1 atoms): 6 s on 16 vCPUs (AMD EPYC).", "PBEsol single point, with a search for lower electronic states, in the DFT code, 8 runs (108 to 145 atoms): 21 to 40 s each on one H100.", "RPBE stresses of the perfect crystal, for its lattice, in the DFT code (1 atoms): 5 s on 16 vCPUs (AMD EPYC).", "RPBE single point, with a search for lower electronic states, in the DFT code, 3 runs (144 atoms): 717 to 2,782 s each on 16 vCPUs (AMD EPYC, Intel Xeon).", "RPBE single point, with a search for lower electronic states, in the DFT code, 6 runs (108 to 145 atoms): 22 to 53 s each on one H100.", "r²SCAN single point, with a search for lower electronic states, in the DFT code, 5 runs (108 to 144 atoms): 302 to 1,432 s each on 16 vCPUs (AMD EPYC, AMD EPYC 9R45, Intel Xeon).", "PBEsol single point, with a search for lower electronic states, in the DFT code (144 atoms): 750 s on 16 vCPUs (AMD EPYC).", "r²SCAN relaxations of forms, paths and saddles in the DFT code, 4 runs (108 to 109 atoms): 392 to 655 s each on 8 vCPUs (Intel Xeon).", "PBEsol single point, with a search for lower electronic states, in the DFT code (108 atoms): 21 s on one H200.", "RPBE single point, with a search for lower electronic states, in the DFT code (108 atoms): 22 s on one H200."]}